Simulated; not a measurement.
{"series": "Wet etching by HO₂⁻, as an oxidant, with 1 further water molecule: Ge(SiH₃)–SiH₃, with H or OH on the centre", "what_changes": "the number of OH groups on the centre", "about": "These values are gathered from the members' own records, and the series may have further members that aren't given here. A pair of members is compared in the methods that have both. The methods disagree on it if two put it in opposite orders, each by more than any stated margin, and it's otherwise too close to tell if one is within that margin. Signs are counted likewise. A percentage is null where the mean size is within the margin. Agreement between methods doesn't show that they're right.", "quantities": [{"quantity": "the free-energy barrier at 25 °C, in kJ/mol, as the largest rise from the separate reactants, their complex or an intermediate", "methods_and_checks": ["Each cluster is a free molecule, whose name gives the bond that breaks after a dash, or as atoms 1 and 2 of its SMILES, and one step's rate isn't a film's etch rate. The functionals' values are def2-TZVPD single points by PySCF 2.15.1, in SMD water unless another continuum is named, on B3LYP-D4's structures, which a learned potential proposed, and with B3LYP-D4's vibrations. Any CCSD(T) is Psi4 1.11's DLPNO, with MP2's correction to the basis limit and ωB97M-V's solvation. The separate reactants are the cluster alone, and the etchant with its waters, each at 1 mol/L but for water, which is pure. Every method's barrier is along the path whose top is the lowest found by ωB97M-V, though it may start from a minimum beside that path, and every method's highest free energy is on that same path, which needn't be the lowest by the other methods. These calculations missed their check against measurements. ωB97M-V's barriers are 13 kJ/mol (17%) off on average for molecules in water, and order 49 of 53 clearly different pairs rightly, but its differences are about as far off as the measured ones are large. Against films' etch rates it's 27 kJ/mol (30%) off for Si, Ge and their compounds, and 44 (54%) too low for metals' oxides. It orders only 24 of 35 clear pairs of films rightly, and wrongly makes nitride faster than silica in dilute HF, and Ge slower than Si in H₂O₂.", "The continuum alone hydrates a small ion too weakly, so with few waters the separate reactants lie too high, by tens of kJ/mol where there are none, and the levels above them are too low. The barrier can still be much higher, with so little water to carry a proton or hydrate the group that leaves.", "In our oxidations by peroxides, ωB97M-V is on average 14 kJ/mol (about 12% of the barrier) above CCSD(T) at 100 highest saddles whose O–O is over 1.7 Å, by up to 49, but on average level with it at 292 shorter ones. So a barrier with a long O–O is probably too high, and its choice between two mechanisms with unlike O–O lengths is unreliable.", "The products' complex is the lowest oxidised form that was found, which may lie further steps beyond the last saddle."], "members": [{"member": "GeH₂(SiH₃)–SiH₃", "note": "Oxidation in several steps.", "ωB97M-V": 33.4, "PBE0-D3(BJ)": 31.0, "r²SCAN-D4": 28.6, "LC-ωPBE-D3(BJ)": 58.5, "CCSD(T)": 32.0, "ωB97M-V in C-PCM": 35.7}, {"member": "Ge(SiH₃)(OH)₂–SiH₃", "note": "Oxidation in several steps.", "ωB97M-V": 38.1, "PBE0-D3(BJ)": 31.2, "r²SCAN-D4": 20.4, "CCSD(T)": 32.5, "ωB97M-V in C-PCM": 44.2}]}, {"quantity": "the path's highest free energy above the separate reactants at 25 °C, in kJ/mol", "methods_and_checks": ["Each cluster is a free molecule, whose name gives the bond that breaks after a dash, or as atoms 1 and 2 of its SMILES, and one step's rate isn't a film's etch rate. The functionals' values are def2-TZVPD single points by PySCF 2.15.1, in SMD water unless another continuum is named, on B3LYP-D4's structures, which a learned potential proposed, and with B3LYP-D4's vibrations. Any CCSD(T) is Psi4 1.11's DLPNO, with MP2's correction to the basis limit and ωB97M-V's solvation. The separate reactants are the cluster alone, and the etchant with its waters, each at 1 mol/L but for water, which is pure. Every method's barrier is along the path whose top is the lowest found by ωB97M-V, though it may start from a minimum beside that path, and every method's highest free energy is on that same path, which needn't be the lowest by the other methods. These calculations missed their check against measurements. ωB97M-V's barriers are 13 kJ/mol (17%) off on average for molecules in water, and order 49 of 53 clearly different pairs rightly, but its differences are about as far off as the measured ones are large. Against films' etch rates it's 27 kJ/mol (30%) off for Si, Ge and their compounds, and 44 (54%) too low for metals' oxides. It orders only 24 of 35 clear pairs of films rightly, and wrongly makes nitride faster than silica in dilute HF, and Ge slower than Si in H₂O₂.", "The continuum alone hydrates a small ion too weakly, so with few waters the separate reactants lie too high, by tens of kJ/mol where there are none, and the levels above them are too low. The barrier can still be much higher, with so little water to carry a proton or hydrate the group that leaves.", "In our oxidations by peroxides, ωB97M-V is on average 14 kJ/mol (about 12% of the barrier) above CCSD(T) at 100 highest saddles whose O–O is over 1.7 Å, by up to 49, but on average level with it at 292 shorter ones. So a barrier with a long O–O is probably too high, and its choice between two mechanisms with unlike O–O lengths is unreliable.", "The products' complex is the lowest oxidised form that was found, which may lie further steps beyond the last saddle."], "members": [{"member": "GeH₂(SiH₃)–SiH₃", "ωB97M-V": 33.1, "PBE0-D3(BJ)": 31.0, "r²SCAN-D4": 28.6, "LC-ωPBE-D3(BJ)": 58.5, "CCSD(T)": 32.0, "ωB97M-V in C-PCM": 33.8}, {"member": "Ge(SiH₃)(OH)₂–SiH₃", "ωB97M-V": 13.4, "PBE0-D3(BJ)": 15.4, "r²SCAN-D4": 7.8, "CCSD(T)": 15.6, "ωB97M-V in C-PCM": -2.7}]}]}